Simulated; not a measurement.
{"material": "amorphous Ge₂₆Te₇₄", "family": "chalcogenide glasses", "design": {"Ge": 26, "As": 0, "Sb": 0, "Si": 0, "Ga": 0, "chalcogens": {"Te": 100}}, "nominal_atomic_percent": {"Ge": 26, "Te": 74.0}, "method": "One small cell of this glass, which a learned potential quenched from the melt. r²SCAN-D3 in the DFT code relaxed the atoms without spin, in a cell whose volume the potential had set, and HSE06 was run on the result. A gap lies between a cell's highest filled and lowest empty levels at Γ. The gap without tail states leaves about four orbitals per hundred atoms out of each band. The formation energy is from the elements' crystals, with no correction. The quench is many orders of magnitude faster than any real melt's, and the glass has no hydrogen or pores, so a deposited film may be denser or lighter. This composition may crystallise or unmix when it is really melted. In tests r²SCAN-D3 lowered the potential's resting cells by 20 to 75 meV/atom, so the potential's structures are approximate.", "check_against_measurements": "None of these values has been checked against measurements.", "atoms_in_the_cell": {"Ge": 21, "Te": 60}, "shows_crystalline_order": false, "formation_energy_ev_per_atom": 0.073, "r2scan_gap_ev": 0.344, "r2scan_gap_without_tail_states_ev": 0.885, "hse06_gap_ev": 0.47, "hse06_gap_without_tail_states_ev": 1.22, "relaxation": {"converged": true, "steps": 26, "energy_change_ev": -3.226, "largest_force_left_ev_per_angstrom": 0.063}, "structure_from_the_learned_potential": {"cubic_cell_side_angstrom": 14.215, "positions_angstrom": {"Ge": [[11.002, 11.781, 13.251], [8.851, 8.674, 0.487], [1.152, 12.244, 4.804], [1.429, 9.489, 7.434], [8.258, 0.692, 5.862], [4.272, 7.865, 9.568], [4.236, 10.303, 9.999], [3.718, 12.327, 1.998], [5.853, 1.76, 8.568], [9.492, 6.474, 6.224], [12.753, 6.801, 7.525], [1.046, 6.469, 10.705], [0.311, 0.61, 2.363], [12.381, 7.506, 12.701], [13.749, 1.369, 6.186], [12.706, 1.064, 13.396], [12.3, 3.588, 13.569], [1.916, 2.96, 8.495], [2.132, 9.063, 2.618], [2.834, 8.795, 13.214], [10.422, 6.453, 11.508]], "Te": [[13.496, 11.717, 3.051], [10.346, 6.958, 8.783], [1.051, 6.059, 4.639], [0.962, 0.072, 13.688], [6.244, 8.892, 6.433], [8.403, 7.0, 2.477], [6.071, 5.069, 13.796], [11.477, 9.372, 0.326], [8.268, 2.683, 8.993], [14.165, 7.669, 2.697], [12.679, 12.033, 11.241], [3.877, 6.176, 4.546], [5.561, 10.724, 3.058], [14.115, 5.574, 13.313], [6.684, 0.665, 1.645], [4.322, 3.884, 8.951], [6.109, 2.72, 12.328], [4.822, 10.458, 12.501], [13.851, 8.777, 10.99], [2.734, 14.147, 3.736], [12.122, 2.537, 7.85], [6.559, 7.182, 8.578], [8.585, 11.95, 12.134], [0.095, 13.164, 7.042], [11.431, 4.08, 1.758], [1.786, 2.666, 5.912], [1.564, 0.769, 9.841], [1.868, 11.17, 9.433], [10.422, 3.859, 11.755], [5.858, 11.857, 8.681], [8.665, 4.661, 1.013], [11.84, 0.444, 10.998], [8.816, 13.057, 4.108], [11.793, 5.823, 5.218], [9.327, 0.112, 8.208], [9.992, 11.504, 7.855], [7.522, 4.783, 5.726], [2.797, 10.148, 5.164], [4.701, 3.828, 3.382], [11.125, 13.828, 0.725], [4.673, 13.818, 0.099], [9.122, 9.843, 10.468], [9.251, 2.872, 4.768], [5.672, 0.88, 6.121], [7.484, 10.904, 0.995], [5.538, 14.05, 10.353], [13.109, 9.443, 6.938], [3.16, 3.541, 1.074], [8.806, 8.898, 5.392], [1.526, 11.098, 1.016], [12.383, 1.34, 3.997], [3.694, 6.499, 11.764], [1.954, 2.226, 12.187], [8.115, 7.615, 12.311], [0.597, 3.316, 2.066], [8.186, 1.384, 13.626], [11.138, 12.158, 5.274], [13.93, 4.367, 9.161], [2.323, 7.055, 8.005], [3.908, 7.739, 1.238]]}}, "structure_relaxed_by_dft": {"cubic_cell_side_angstrom": 14.215, "positions_angstrom": {"Ge": [[11.005, 11.764, 13.48], [8.503, 8.67, 0.288], [1.391, 12.306, 5.05], [1.04, 9.52, 7.521], [8.263, 0.773, 6.157], [3.94, 8.102, 9.109], [3.985, 10.568, 9.618], [3.9, 12.382, 2.082], [5.861, 2.026, 8.681], [9.678, 6.424, 6.103], [12.676, 6.928, 7.874], [0.861, 6.177, 10.89], [0.488, 0.442, 2.255], [12.138, 6.937, 13.107], [13.659, 1.484, 6.286], [12.835, 1.047, 13.26], [12.156, 3.508, 13.262], [1.805, 2.759, 8.464], [3.057, 8.628, 2.556], [3.083, 9.138, 13.042], [10.153, 6.243, 11.497]], "Te": [[13.98, 11.355, 3.223], [10.023, 7.084, 8.789], [0.94, 6.484, 4.487], [1.16, 0.322, 13.641], [6.401, 8.292, 5.943], [8.358, 6.999, 2.296], [5.387, 4.834, 13.699], [11.079, 9.381, 0.42], [8.067, 3.364, 8.9], [0.641, 7.424, 1.922], [12.934, 11.719, 11.784], [3.744, 6.322, 4.475], [5.755, 10.925, 3.198], [0.173, 5.093, 13.413], [6.742, 0.778, 1.86], [4.051, 3.905, 9.194], [6.151, 2.417, 12.44], [5.004, 10.706, 11.96], [13.37, 8.157, 11.088], [2.906, 14.112, 3.845], [11.91, 2.392, 8.043], [6.244, 7.084, 8.462], [8.692, 12.111, 12.255], [0.246, 13.332, 7.197], [11.322, 4.121, 1.462], [1.586, 2.877, 5.85], [1.978, 0.466, 9.698], [1.405, 10.826, 9.75], [10.176, 3.537, 11.393], [5.054, 12.281, 7.977], [8.608, 4.626, 0.931], [12.219, 0.007, 10.943], [8.795, 12.954, 4.581], [12.025, 5.635, 5.445], [9.295, 0.31, 8.585], [10.4, 11.916, 8.336], [7.689, 4.893, 5.28], [2.909, 10.303, 5.793], [4.399, 3.783, 3.461], [11.375, 13.881, 0.823], [4.761, 13.997, 0.188], [9.081, 10.245, 10.278], [9.226, 2.725, 4.633], [5.68, 1.19, 6.197], [7.36, 11.054, 0.743], [5.829, 13.989, 10.093], [12.764, 9.517, 6.932], [3.225, 3.859, 1.009], [9.024, 8.979, 5.644], [1.763, 10.972, 1.23], [12.52, 1.136, 3.974], [3.475, 6.941, 11.428], [2.457, 2.085, 11.92], [7.831, 7.527, 12.191], [0.353, 3.049, 2.677], [8.337, 1.492, 13.875], [11.427, 12.936, 5.381], [13.868, 3.949, 9.525], [1.704, 7.012, 7.972], [4.701, 7.918, 0.583]]}}, "run_times": ["a learned potential's quench at 0.5 K/ps in LAMMPS, 4 melts to a run, 4 runs (400 atoms): 6,241 to 7,500 s each on 4 vCPUs (AMD EPYC).", "a learned potential's quench of 6 small cells in LAMMPS (81 atoms): 251 s on 4 vCPUs (AMD EPYC).", "r²SCAN-D3 relaxation, 6 runs (80 to 81 atoms): 329 to 722 s each on 16 vCPUs (AMD EPYC, Intel Xeon).", "r²SCAN-D3 single point, 6 runs (80 to 81 atoms): 10 to 16 s each on 16 vCPUs (AMD EPYC).", "HSE06 single point, 6 runs (80 to 81 atoms): 29 to 68 s each on 16 vCPUs (AMD EPYC, Intel Xeon)."]}